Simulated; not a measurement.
{"material": "P3₁21 AlPO₄(10-10) on C2/c SnNb₂O₆(100)", "family": "junctions of semiconductors and insulators", "design": {"substrate": "SnNb2O6", "film": "AlPO4", "fit": 1}, "method": "One abrupt interface between two stoichiometric slabs in vacuum, at 0 K, with the film strained to the substrate. Indices are on the axes of each space group's standard setting. Each crystal was relaxed beforehand in r²SCAN+rVV10 in VASP. The learned potential PET-MAD ranked its faces and endings, and with D3 chose the arrangement, and but for magnetic metals and some other magnets set the film's thinning and inner displacements and each slab's far face, which DFT holds as they are. r²SCAN+rVV10 in our DFT code (PAW, 480 eV, dipole correction) relaxed up to 6 Å on each side of the interface, and the same atoms of each slab alone, for up to three pairs of endings. The values are those of the pair with the highest work of separation less the cost of its two cuts, which is the potential's less what the bare slabs gain in DFT. Band edges are those of the unstrained bulk crystals in HSE06, plus any spin–orbit shift from r²SCAN in VASP, lined up by the atoms' potentials in each slab's middle, and followed to the interface along any field there.", "check_against_measurements": {"summary": "The valence offsets were compared with published measurements on 103 pairs, whatever face was measured, and the conduction offsets on 40, many of them derived from measured gaps. They were 0.91 and 0.93 eV off (root mean square). Half of the valence offsets were within 0.38 eV, but 19 missed by over 1 eV, and the worst by 3.9 eV. Sorted afterwards, those with a face that is said to be made neutral by a partly filled plane, or with a warning of a field, did no better than predicting no change, and those with a gap of over 6 eV were about 1.2 eV off. The work and the dipole are unchecked. About a fifth of the library was added after this comparison: most of its magnets, ordered alloys and semimetals, every crystal of over 24 atoms, and those with Pr, Nd or a noble gas.", "properties": {"valence offset": {"bar": "missed, with a mean error in a change of 0.92 eV, against a bar of 0.35 and 1.76 for predicting no change", "least_change_taken_as_resolved": "0.95 eV"}, "conduction offset": {"bar": "missed, with a mean error in a change of 0.70 eV, against a bar of 0.35 and 1.42 for predicting no change", "least_change_taken_as_resolved": "0.95 eV"}}}, "known_limit": "Our DFT code often warns that a k-mesh, which is shifted off Γ, lacks the crystal's symmetry. For 107 bulk crystals with that warning, the HSE06 gaps were within 0.1 eV of VASP's. Its effect on the slabs is untested.", "warnings": ["Nothing tests how far the two crystals would react in time, or whether this interface could be grown. Other faces, endings or oxygen contents can give very different values."], "caution": "Some of these results are doubtful; see the notes after them.", "substrate": {"formula": "SnNb2O6", "space_group": "C2/c", "lattice_lengths_A": [17.081, 4.876, 5.55], "face": "(100)", "cells_in_the_ending": 1, "outer_planes_before_relaxing": "Sn, O₂ at 1.2 Å, O₂ at 2.4 Å, Nb₂ at 2.9 Å (the cut goes through a plane of Sn₂, and leaves it partly filled, with Sn)", "on_the_relaxed_bare_face": "each element's outermost atom lies at a depth of 0.0 Å for Sn, 0.8 Å for O and 2.4 Å for Nb", "hse06_gap_eV": 2.48, "r2scan_rvv10_gap_without_spin_orbit_coupling_eV": 1.91, "spin_orbit_coupling_included": true, "bare_ionisation_energy_eV": 5.57, "bare_electron_affinity_eV": 3.09}, "film": {"formula": "AlPO4", "space_group": "P3_121", "lattice_lengths_A": [4.892, 4.892, 10.883], "face": "(10-10)", "cells_in_the_ending": 1, "outer_planes_before_relaxing": "O, PO at 1.2 Å, AlO at 1.8 Å, O₂ at 2.4 Å", "on_the_relaxed_bare_face": "each element's outermost atom lies at a depth of 0.0 Å for O, 1.2 Å for P and 1.8 Å for Al", "note": "The lattice lengths are the unstrained crystal's, and the bare levels the strained film's.", "hse06_gap_eV": 7.84, "r2scan_rvv10_gap_without_spin_orbit_coupling_eV": 6.56, "spin_orbit_coupling_included": false, "bare_ionisation_energy_eV": 12.77, "bare_electron_affinity_eV": 4.93}, "fit": "1 cell of AlPO₄(10-10) on 2 of SnNb₂O₆(100), with [1-210] along [010], in 54.1 Å² and 198 atoms; the film is strained by +2.0% and −0.3% in the plane and −1.2% along its normal", "values": {"valence_offset_eV": -6.28, "conduction_offset_eV": -0.92, "work_of_separation_J_per_m2": 0.32, "shortest_distance_across_A": 2.24, "interface_dipole_eV": 0.93, "alignment": "staggered (type II), with the lower conduction edge in AlPO₄ and the higher valence edge in SnNb₂O₆"}, "standard_errors": {}, "definitions": {"valence_offset_eV": "The film's valence edge less the substrate's.", "conduction_offset_eV": "The film's conduction edge less the substrate's.", "work_of_separation_J_per_m2": "The energy to part the interface into two relaxed slabs, with the film still strained.", "shortest_distance_across_A": "The shortest distance between an atom of the substrate and one of the film.", "interface_dipole_eV": "How far joining raises the film's levels against the substrate's, from where a common vacuum level puts them."}, "search": ["the learned potential PET-MAD, with D3's dispersion, relaxed 32 placings, and has a work of separation of 0.51 J/m² for this one", "SnNb₂O₆ ends, before relaxing and in one cell of its face, in Sn, O₂ at 1.2 Å, O₂ at 2.4 Å, Nb₂ at 2.9 Å (the cut goes through a plane of Sn₂, and leaves it partly filled, with Sn)", "AlPO₄ ends, before relaxing and in one cell of its face, in O, PO at 1.2 Å, AlO at 1.8 Å, O₂ at 2.4 Å", "AlPO₄ is chiral, and the search may have laid it in either hand"], "other_endings": [], "bonding": "shortest distance across 2.24 Å (O–Sn, the film's atom first); contacts within 1.17 times their covalent radii and 0.7 Å of both atoms' shortest: O–Sn 1.8 per nm² at 2.24 Å, Al–Sn 1.8 per nm² at 2.97 Å", "structure": {"cell_A": [[4.876, 0.0, 0.0], [0.0, 11.101, 0.0], [0.0, 0.0, 64.0]], "symbols": "Sn O O O O Nb Nb O O O O Nb Nb O O O O Sn Sn O O O O Nb Nb O O O O Nb Nb O O O O Sn Sn O O O O Nb Nb O O O O Nb Nb O O O O Sn Sn O O O O Nb Nb O O O O Nb Nb O O O O Sn Sn O O O O Nb Nb O O O O Nb Nb O O O O Sn Sn O O O O Nb Nb O O O O Nb Nb O O O O Sn O O P Al O O O O Al P O O O O O O P Al Al P O O O O O O Al P O O O O O O P Al Al P O O O O O O Al P O O O O O O P Al Al P O O O O O O Al P O O O O O O P Al Al P O O O O O O Al P O O O O Al P O O", "substrate_atoms": 108, "positions_from_the_learned_potential_A": [[1.0, 0.71, 6.94], [1.97, 4.57, 7.72], [2.61, 1.7, 7.84], [0.11, 2.81, 8.89], [4.8, 5.7, 8.79], [1.27, 4.15, 9.35], [3.53, 1.46, 9.39], [2.19, 0.39, 10.28], [2.71, 3.18, 10.25], [0.25, 4.39, 11.25], [4.6, 1.6, 11.31], [1.17, 0.62, 12.16], [3.71, 3.4, 12.16], [2.24, 2.05, 12.61], [2.64, 4.83, 12.61], [0.39, 0.19, 13.81], [4.49, 2.97, 13.81], [3.74, 1.09, 15.05], [1.14, 3.86, 15.05], [4.49, 4.76, 16.29], [0.39, 1.98, 16.29], [2.64, 2.9, 17.48], [2.24, 0.12, 17.48], [3.71, 4.33, 17.94], [1.17, 1.55, 17.94], [4.57, 0.59, 18.79], [0.31, 3.37, 18.79], [2.75, 4.51, 19.85], [2.13, 1.73, 19.85], [3.61, 0.77, 20.7], [1.27, 3.55, 20.7], [4.67, 2.2, 21.15], [0.2, 4.98, 21.15], [2.83, 0.34, 22.35], [2.05, 3.12, 22.35], [1.3, 1.24, 23.59], [3.58, 4.01, 23.59], [2.05, 4.91, 24.82], [2.83, 2.13, 24.82], [0.2, 3.05, 26.02], [4.67, 0.27, 26.02], [1.28, 4.45, 26.5], [3.6, 1.67, 26.49], [2.15, 0.74, 27.33], [2.73, 3.5, 27.31], [0.27, 4.68, 28.36], [4.58, 1.88, 28.39], [1.21, 0.9, 29.31], [3.8, 3.6, 29.25], [2.28, 2.34, 29.77], [2.56, 4.97, 29.81], [0.52, 0.48, 30.93], [4.69, 3.38, 30.81], [1.5, 4.3, 31.63], [1.0, 6.26, 6.94], [1.97, 10.12, 7.72], [2.61, 7.25, 7.84], [0.11, 8.36, 8.89], [4.8, 0.15, 8.79], [1.27, 9.7, 9.35], [3.53, 7.01, 9.39], [2.19, 5.94, 10.28], [2.71, 8.73, 10.25], [0.25, 9.94, 11.25], [4.6, 7.15, 11.31], [1.17, 6.17, 12.16], [3.71, 8.95, 12.16], [2.24, 7.6, 12.61], [2.64, 10.38, 12.61], [0.39, 5.74, 13.81], [4.49, 8.52, 13.81], [3.74, 6.64, 15.05], [1.14, 9.41, 15.05], [4.49, 10.31, 16.29], [0.39, 7.53, 16.29], [2.64, 8.45, 17.48], [2.24, 5.67, 17.48], [3.71, 9.88, 17.94], [1.17, 7.1, 17.94], [4.57, 6.14, 18.79], [0.31, 8.92, 18.79], [2.75, 10.06, 19.85], [2.13, 7.28, 19.85], [3.61, 6.32, 20.7], [1.27, 9.1, 20.7], [4.67, 7.75, 21.15], [0.2, 10.53, 21.15], [2.83, 5.89, 22.35], [2.05, 8.67, 22.35], [1.3, 6.79, 23.59], [3.58, 9.56, 23.59], [2.05, 10.46, 24.82], [2.83, 7.68, 24.82], [0.2, 8.6, 26.02], [4.67, 5.82, 26.02], [1.28, 10.0, 26.52], [3.6, 7.23, 26.5], [2.17, 6.26, 27.38], [2.74, 9.05, 27.3], [0.32, 10.22, 28.38], [4.57, 7.44, 28.4], [1.16, 6.49, 29.29], [3.74, 9.21, 29.29], [2.25, 7.9, 29.7], [2.66, 10.65, 29.68], [0.51, 6.03, 30.94], [4.53, 8.93, 30.9], [1.04, 9.91, 32.08], [3.87, 8.49, 57.06], [1.05, 7.42, 55.96], [4.44, 7.89, 55.87], [2.06, 6.31, 55.19], [3.72, 6.58, 55.33], [4.39, 8.82, 54.59], [4.6, 3.63, 54.69], [1.59, 5.24, 53.98], [0.03, 8.86, 52.99], [0.61, 4.06, 53.61], [1.55, 2.97, 53.03], [1.67, 8.21, 52.83], [4.73, 4.68, 52.37], [4.73, 10.35, 52.19], [3.9, 7.48, 51.87], [3.83, 1.57, 51.8], [2.37, 7.8, 51.53], [2.28, 2.36, 51.62], [0.0, 5.92, 51.23], [4.74, 0.48, 51.25], [1.64, 6.59, 50.96], [1.27, 1.01, 51.05], [2.34, 8.98, 50.56], [2.39, 3.67, 50.43], [4.23, 11.08, 49.89], [4.14, 5.36, 49.76], [3.27, 9.75, 49.29], [3.27, 4.19, 49.29], [4.14, 3.03, 48.83], [4.23, 8.41, 48.69], [2.38, 4.71, 48.16], [2.3, 10.43, 48.02], [1.3, 7.36, 47.57], [1.47, 1.65, 47.56], [4.76, 7.89, 47.36], [4.76, 2.34, 47.36], [2.32, 6.05, 47.04], [2.32, 0.5, 47.04], [3.9, 6.74, 46.84], [3.74, 1.02, 46.83], [4.74, 9.06, 46.37], [4.82, 3.68, 46.23], [1.79, 11.08, 45.7], [1.7, 5.36, 45.57], [0.83, 9.75, 45.11], [0.83, 4.19, 45.11], [1.7, 3.03, 44.64], [1.79, 8.41, 44.51], [4.82, 4.71, 43.98], [4.74, 10.43, 43.84], [3.74, 7.36, 43.38], [3.9, 1.65, 43.38], [2.32, 7.89, 43.17], [2.32, 2.34, 43.17], [4.76, 6.05, 42.86], [4.76, 0.5, 42.85], [1.47, 6.74, 42.65], [1.3, 1.02, 42.65], [2.3, 9.06, 42.19], [2.38, 3.68, 42.05], [4.23, 11.08, 41.52], [4.14, 5.36, 41.38], [3.27, 9.75, 40.92], [3.27, 4.19, 40.92], [4.14, 3.03, 40.46], [4.23, 8.41, 40.32], [2.39, 4.71, 39.76], [2.27, 10.42, 39.66], [1.28, 7.43, 39.05], [1.57, 1.72, 39.43], [4.72, 7.94, 38.95], [4.84, 2.39, 39.02], [2.3, 6.06, 38.64], [2.27, 0.54, 38.78], [3.85, 6.8, 38.41], [3.82, 0.87, 38.47], [4.62, 9.14, 37.98], [0.16, 3.49, 37.7], [1.53, 0.18, 37.49], [1.8, 5.29, 37.16], [4.75, 10.72, 37.31], [1.33, 3.89, 36.76], [2.4, 2.77, 36.8], [0.99, 3.82, 35.26], [4.02, 11.06, 35.82], [3.57, 1.91, 34.32], [2.06, 2.35, 35.04], [4.42, 0.62, 34.45], [1.02, 1.05, 34.61], [4.23, 10.74, 33.35]], "relaxed_positions_A": [[1.0, 0.71, 6.94], [1.97, 4.57, 7.72], [2.61, 1.7, 7.84], [0.11, 2.81, 8.89], [4.8, 5.7, 8.79], [1.27, 4.15, 9.35], [3.53, 1.46, 9.39], [2.19, 0.39, 10.28], [2.71, 3.18, 10.25], [0.25, 4.39, 11.25], [4.6, 1.6, 11.31], [1.17, 0.62, 12.16], [3.71, 3.4, 12.16], [2.24, 2.05, 12.61], [2.64, 4.83, 12.61], [0.39, 0.19, 13.81], [4.49, 2.97, 13.81], [3.74, 1.09, 15.05], [1.14, 3.86, 15.05], [4.49, 4.76, 16.29], [0.39, 1.98, 16.29], [2.64, 2.9, 17.48], [2.24, 0.12, 17.48], [3.71, 4.33, 17.94], [1.17, 1.55, 17.94], [4.57, 0.59, 18.79], [0.31, 3.37, 18.79], [2.75, 4.51, 19.85], [2.13, 1.73, 19.85], [3.61, 0.77, 20.7], [1.27, 3.55, 20.7], [4.67, 2.2, 21.15], [0.2, 4.98, 21.15], [2.83, 0.34, 22.35], [2.05, 3.12, 22.35], [1.3, 1.24, 23.59], [3.58, 4.01, 23.59], [2.05, 4.91, 24.82], [2.83, 2.13, 24.82], [0.2, 3.05, 26.02], [4.67, 0.27, 26.02], [1.27, 4.48, 26.48], [3.6, 1.68, 26.47], [2.14, 0.74, 27.34], [2.72, 3.49, 27.33], [0.29, 4.67, 28.37], [4.55, 1.86, 28.4], [1.23, 0.89, 29.28], [3.81, 3.6, 29.17], [2.18, 2.42, 29.84], [2.59, 4.96, 29.81], [0.54, 0.42, 30.88], [4.6, 3.29, 30.81], [1.5, 4.08, 31.44], [1.0, 6.26, 6.94], [1.97, 10.12, 7.72], [2.61, 7.25, 7.84], [0.11, 8.36, 8.89], [4.8, 0.15, 8.79], [1.27, 9.7, 9.35], [3.53, 7.01, 9.39], [2.19, 5.94, 10.28], [2.71, 8.73, 10.25], [0.25, 9.94, 11.25], [4.6, 7.15, 11.31], [1.17, 6.17, 12.16], [3.71, 8.95, 12.16], [2.24, 7.6, 12.61], [2.64, 10.38, 12.61], [0.39, 5.74, 13.81], [4.49, 8.52, 13.81], [3.74, 6.64, 15.05], [1.14, 9.41, 15.05], [4.49, 10.31, 16.29], [0.39, 7.53, 16.29], [2.64, 8.45, 17.48], [2.24, 5.67, 17.48], [3.71, 9.88, 17.94], [1.17, 7.1, 17.94], [4.57, 6.14, 18.79], [0.31, 8.92, 18.79], [2.75, 10.06, 19.85], [2.13, 7.28, 19.85], [3.61, 6.32, 20.7], [1.27, 9.1, 20.7], [4.67, 7.75, 21.15], [0.2, 10.53, 21.15], [2.83, 5.89, 22.35], [2.05, 8.67, 22.35], [1.3, 6.79, 23.59], [3.58, 9.56, 23.59], [2.05, 10.46, 24.82], [2.83, 7.68, 24.82], [0.2, 8.6, 26.02], [4.67, 5.82, 26.02], [1.28, 10.02, 26.5], [3.6, 7.25, 26.49], [2.17, 6.25, 27.41], [2.75, 9.05, 27.31], [0.33, 10.2, 28.38], [4.57, 7.42, 28.4], [1.17, 6.5, 29.29], [3.74, 9.22, 29.26], [2.24, 7.92, 29.71], [2.7, 10.69, 29.67], [0.58, 5.91, 30.93], [4.55, 8.84, 30.86], [0.96, 9.87, 32.08], [3.88, 8.77, 56.56], [1.06, 7.69, 55.46], [4.45, 8.16, 55.37], [2.07, 6.58, 54.7], [3.73, 6.85, 54.84], [4.4, 9.09, 54.09], [4.61, 3.9, 54.19], [1.6, 5.51, 53.49], [0.04, 9.13, 52.5], [0.62, 4.33, 53.12], [1.55, 3.24, 52.53], [1.68, 8.48, 52.34], [4.73, 4.95, 51.87], [4.74, 10.63, 51.69], [3.91, 7.75, 51.37], [3.84, 1.84, 51.31], [2.37, 8.08, 51.03], [2.28, 2.63, 51.12], [0.01, 6.19, 50.74], [4.74, 0.75, 50.76], [1.65, 6.86, 50.47], [1.28, 1.28, 50.56], [2.35, 9.25, 50.07], [2.39, 3.94, 49.93], [4.24, 11.35, 49.4], [4.15, 5.64, 49.26], [3.28, 10.02, 48.8], [3.28, 4.47, 48.8], [4.15, 3.3, 48.34], [4.24, 8.68, 48.2], [2.39, 4.98, 47.67], [2.31, 10.7, 47.53], [1.31, 7.64, 47.08], [1.47, 1.92, 47.07], [4.77, 8.16, 46.87], [4.77, 2.61, 46.86], [2.33, 6.32, 46.55], [2.33, 0.77, 46.55], [3.91, 7.01, 46.35], [3.75, 1.29, 46.34], [4.75, 9.33, 45.88], [4.82, 3.95, 45.74], [1.8, 11.35, 45.21], [1.71, 5.64, 45.08], [0.84, 10.02, 44.61], [0.84, 4.47, 44.61], [1.71, 3.3, 44.15], [1.8, 8.68, 44.02], [4.82, 4.98, 43.49], [4.75, 10.7, 43.34], [3.75, 7.64, 42.89], [3.91, 1.92, 42.88], [2.33, 8.16, 42.68], [2.33, 2.61, 42.68], [4.77, 6.32, 42.36], [4.77, 0.77, 42.36], [1.47, 7.01, 42.16], [1.31, 1.29, 42.15], [2.31, 9.33, 41.69], [2.39, 3.95, 41.55], [4.24, 11.35, 41.02], [4.15, 5.64, 40.89], [3.28, 10.02, 40.43], [3.28, 4.47, 40.43], [4.15, 3.3, 39.96], [4.24, 8.68, 39.83], [2.39, 4.99, 39.29], [2.24, 10.71, 39.23], [1.24, 7.65, 38.56], [1.56, 2.01, 38.95], [4.7, 8.2, 38.44], [4.83, 2.65, 38.51], [2.26, 6.29, 38.09], [2.25, 0.81, 38.31], [3.81, 7.08, 37.92], [3.8, 1.13, 38.03], [4.62, 9.41, 37.49], [0.12, 3.74, 37.21], [1.52, 0.43, 37.04], [1.72, 5.52, 36.65], [4.75, 10.99, 36.8], [1.21, 4.15, 36.15], [2.28, 3.07, 36.03], [0.68, 4.21, 34.73], [3.92, 11.48, 35.44], [3.36, 2.1, 33.69], [1.82, 2.82, 34.11], [4.24, 0.89, 33.97], [0.82, 1.39, 34.04], [4.07, 10.81, 33.08]], "largest_force_eV_per_A": 0.064}, "notes_on_the_results": {"warnings": ["SnNb₂O₆'s bare levels, and so the dipole, are those of its partly filled plane, and may be far from a real surface's. So may the line-up, where the crystals hardly bond.", "Alone, the slab of AlPO₄ has states deep in its gap, as a face that isn't fully reconstructed does. Its bare levels, the dipole and the work may therefore be far from a real surface's, and so may the line-up where the crystals hardly bond.", "The joined cell has rearranged, moving an atom of Al in AlPO₄ by 1.5 Å, and another search could end elsewhere.", "Alone, the slab of AlPO₄ has rearranged, moving an atom of O by 1.5 Å, much as in the joined cell. Its bare levels are that slab's, and the work is measured against it."]}, "run_times": ["structure search with the learned potential PET-MAD and D3 (198 atoms): 508 s on 16 vCPUs (Intel Xeon).", "r²SCAN+rVV10 potentials and edges of a bulk crystal in our DFT code, 2 runs (18 atoms): 5 to 25 s each on 16 vCPUs (AMD EPYC, Intel Xeon).", "HSE06 band edges of a bulk crystal in our DFT code (18 atoms): 12 s on 60 vCPUs (AMD EPYC).", "HSE06 band edges of a bulk crystal in our DFT code (18 atoms): 13 s on 16 vCPUs (AMD EPYC).", "r²SCAN+rVV10 relaxation of a slab in our DFT code, 3 runs (90 to 198 atoms): 188 to 1,700 s each on 16 vCPUs (AMD EPYC, Intel Xeon).", "r²SCAN+rVV10 single point of a slab in our DFT code, 3 runs (90 to 198 atoms): 43 to 156 s each on 16 vCPUs (AMD EPYC, Intel Xeon)."]}